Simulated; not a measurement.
{"formula": "BaZr2O5", "space_group": "C2/m", "property": "infrared spectrum", "method": {"name": "r²SCAN, from the harmonic vibrations at Γ and the Born charges", "program": "dft", "known_error": "In our tests of r²SCAN on 200 measured infrared and Raman lines of 41 crystals, half of the frequencies were within 1.6% and nine in ten within 7%, soft ones worst, but no intensity was compared with a measurement."}, "notes": ["By symmetry, the optical modes are 22Ag + 11Bg, seen in Raman spectra alone; and 12Au + 24Bu, seen in infrared spectra alone.", "Only a few kinds of bond are examined in naming a mode's motion, so it may also stretch others.", "The lines are at their harmonic, transverse frequencies. Stability away from Γ wasn't calculated. Intensities are areas, averaged over directions and for a mole of the formula as it's written. A relative one has the largest as 100, and is null where symmetry forbids the line. Brackets give the direction of the field that is absorbed. Only the main shares of the kinetic energy are given.", "The remaining notes are on the crystal's structure and ground state.", "The gap in r²SCAN is typically 20 to 30% too narrow, by our tests."], "caution": "Some of these results are doubtful; see the notes after them.", "values": {"infrared_active_lines": 36, "strongest_line_cm-1": 216, "its_intensity_km_per_mol": 1097, "total_intensity_km_per_mol": 9455, "highest_polar_longitudinal_frequency_cm-1": 803, "lines": [{"frequency_cm-1": 16, "symmetry": "Bu (⊥ b)", "relative_intensity": 5, "raman_active": false, "kinetic_energy": "Ba 61%, O 20%, Zr 18%"}, {"frequency_cm-1": 49, "symmetry": "Bu (⊥ b)", "relative_intensity": 1, "raman_active": false, "kinetic_energy": "Ba 81%, Zr 16%"}, {"frequency_cm-1": 73, "symmetry": "Ag", "relative_intensity": null, "raman_active": true, "kinetic_energy": "Ba 92%"}, {"frequency_cm-1": 78, "symmetry": "Bu (⊥ b)", "relative_intensity": 3, "raman_active": false, "kinetic_energy": "Ba 62%, O 19%, Zr 19%"}, {"frequency_cm-1": 80, "symmetry": "Ag", "relative_intensity": null, "raman_active": true, "kinetic_energy": "Ba 67%, Zr 27%"}, {"frequency_cm-1": 81, "symmetry": "Au (∥ b)", "relative_intensity": 0, "raman_active": false, "kinetic_energy": "Ba 71%, Zr 22%"}, {"frequency_cm-1": 84, "symmetry": "Bg", "relative_intensity": null, "raman_active": true, "kinetic_energy": "Ba 74%, Zr 20%"}, {"frequency_cm-1": 92, "symmetry": "Au (∥ b)", "relative_intensity": 1, "raman_active": false, "kinetic_energy": "Zr 59%, Ba 34%"}, {"frequency_cm-1": 98, "symmetry": "Ag", "relative_intensity": null, "raman_active": true, "kinetic_energy": "Zr 53%, O 26%, Ba 21%"}, {"frequency_cm-1": 101, "symmetry": "Bu (⊥ b)", "relative_intensity": 23, "raman_active": false, "kinetic_energy": "Ba 51%, O 29%, Zr 20%"}, {"frequency_cm-1": 106, "symmetry": "Au (∥ b)", "relative_intensity": 1, "raman_active": false, "kinetic_energy": "Ba 53%, Zr 36%"}, {"frequency_cm-1": 110, "symmetry": "Bg", "relative_intensity": null, "raman_active": true, "kinetic_energy": "Zr 76%, Ba 17%"}, {"frequency_cm-1": 120, "symmetry": "Bu (⊥ b)", "relative_intensity": 22, "raman_active": false, "kinetic_energy": "Zr 50%, O 33%, Ba 17%"}, {"frequency_cm-1": 121, "symmetry": "Bg", "relative_intensity": null, "raman_active": true, "kinetic_energy": "Zr 84%"}, {"frequency_cm-1": 133, "symmetry": "Bu (⊥ b)", "relative_intensity": 8, "raman_active": false, "kinetic_energy": "O 54%, Ba 33%"}, {"frequency_cm-1": 135, "symmetry": "Ag", "relative_intensity": null, "raman_active": true, "kinetic_energy": "Zr 55%, O 40%"}, {"frequency_cm-1": 147, "symmetry": "Bu (⊥ b)", "relative_intensity": 7, "raman_active": false, "kinetic_energy": "O 56%, Zr 37%"}, {"frequency_cm-1": 161, "symmetry": "Au (∥ b)", "relative_intensity": 3, "raman_active": false, "kinetic_energy": "Zr 90%"}, {"frequency_cm-1": 169, "symmetry": "Ag", "relative_intensity": null, "raman_active": true, "kinetic_energy": "O 59%, Zr 36%"}, {"frequency_cm-1": 169, "symmetry": "Bu (⊥ b)", "relative_intensity": 5, "raman_active": false, "kinetic_energy": "Zr 51%, O 45%"}, {"frequency_cm-1": 177, "symmetry": "Bg", "relative_intensity": null, "raman_active": true, "kinetic_energy": "Zr 89%"}, {"frequency_cm-1": 184, "symmetry": "Ag", "relative_intensity": null, "raman_active": true, "kinetic_energy": "Zr 71%, O 28%"}, {"frequency_cm-1": 193, "symmetry": "Ag", "relative_intensity": null, "raman_active": true, "kinetic_energy": "O 55%, Zr 44%"}, {"frequency_cm-1": 206, "symmetry": "Bu (⊥ b)", "relative_intensity": 18, "raman_active": false, "kinetic_energy": "O 78%, Zr 18%"}, {"frequency_cm-1": 216, "symmetry": "Ag", "relative_intensity": null, "raman_active": true, "kinetic_energy": "O 69%, Zr 30%"}, {"frequency_cm-1": 216, "symmetry": "Au (∥ b)", "relative_intensity": 100, "raman_active": false, "kinetic_energy": "O 79%, Zr 21%"}, {"frequency_cm-1": 217, "symmetry": "Bu (⊥ b)", "relative_intensity": 17, "raman_active": false, "kinetic_energy": "O 75%, Zr 23%"}, {"frequency_cm-1": 234, "symmetry": "Au (∥ b)", "relative_intensity": 2, "raman_active": false, "kinetic_energy": "O 97%"}, {"frequency_cm-1": 237, "symmetry": "Bg", "relative_intensity": null, "raman_active": true, "kinetic_energy": "O 89%"}, {"frequency_cm-1": 245, "symmetry": "Ag", "relative_intensity": null, "raman_active": true, "kinetic_energy": "O 59%, Zr 39%"}, {"frequency_cm-1": 250, "symmetry": "Bg", "relative_intensity": null, "raman_active": true, "kinetic_energy": "O 95%"}, {"frequency_cm-1": 257, "symmetry": "Au (∥ b)", "relative_intensity": 29, "raman_active": false, "kinetic_energy": "O 94%"}, {"frequency_cm-1": 265, "symmetry": "Au (∥ b)", "relative_intensity": 31, "raman_active": false, "kinetic_energy": "O 94%"}, {"frequency_cm-1": 270, "symmetry": "Bu (⊥ b)", "relative_intensity": 45, "raman_active": false, "kinetic_energy": "Zr 60%, O 40%"}, {"frequency_cm-1": 272, "symmetry": "Ag", "relative_intensity": null, "raman_active": true, "kinetic_energy": "O 53%, Zr 45%"}, {"frequency_cm-1": 283, "symmetry": "Ag", "relative_intensity": null, "raman_active": true, "kinetic_energy": "O 50%, Zr 48%"}, {"frequency_cm-1": 288, "symmetry": "Bg", "relative_intensity": null, "raman_active": true, "kinetic_energy": "O 93%"}, {"frequency_cm-1": 292, "symmetry": "Bu (⊥ b)", "relative_intensity": 0, "raman_active": false, "kinetic_energy": "O 82%, Zr 17%"}, {"frequency_cm-1": 292, "symmetry": "Bg", "relative_intensity": null, "raman_active": true, "kinetic_energy": "O 98%"}, {"frequency_cm-1": 294, "symmetry": "Au (∥ b)", "relative_intensity": 0, "raman_active": false, "kinetic_energy": "O 97%"}, {"frequency_cm-1": 297, "symmetry": "Ag", "relative_intensity": null, "raman_active": true, "kinetic_energy": "O 84%, Zr 16%"}, {"frequency_cm-1": 307, "symmetry": "Bu (⊥ b)", "relative_intensity": 12, "raman_active": false, "kinetic_energy": "Zr 56%, O 42%"}, {"frequency_cm-1": 314, "symmetry": "Bu (⊥ b)", "relative_intensity": 9, "raman_active": false, "kinetic_energy": "O 90%"}, {"frequency_cm-1": 336, "symmetry": "Ag", "relative_intensity": null, "raman_active": true, "kinetic_energy": "O 81%, Zr 19%"}, {"frequency_cm-1": 359, "symmetry": "Ag", "relative_intensity": null, "raman_active": true, "kinetic_energy": "O 60%, Zr 39%"}, {"frequency_cm-1": 370, "symmetry": "Bu (⊥ b)", "relative_intensity": 3, "raman_active": false, "kinetic_energy": "O 93%"}, {"frequency_cm-1": 374, "symmetry": "Bu (⊥ b)", "relative_intensity": 72, "raman_active": false, "kinetic_energy": "O 74%, Zr 23%", "motion": "stretches Zr–O"}, {"frequency_cm-1": 411, "symmetry": "Bu (⊥ b)", "relative_intensity": 78, "raman_active": false, "kinetic_energy": "O 82%, Zr 18%", "motion": "stretches Zr–O"}, {"frequency_cm-1": 411, "symmetry": "Ag", "relative_intensity": null, "raman_active": true, "kinetic_energy": "O 88%", "motion": "stretches Zr–O"}, {"frequency_cm-1": 426, "symmetry": "Au (∥ b)", "relative_intensity": 78, "raman_active": false, "kinetic_energy": "O 91%", "motion": "stretches Zr–O"}, {"frequency_cm-1": 435, "symmetry": "Ag", "relative_intensity": null, "raman_active": true, "kinetic_energy": "O 89%", "motion": "stretches Zr–O"}, {"frequency_cm-1": 440, "symmetry": "Ag", "relative_intensity": null, "raman_active": true, "kinetic_energy": "O 91%", "motion": "stretches Zr–O"}, {"frequency_cm-1": 452, "symmetry": "Bg", "relative_intensity": null, "raman_active": true, "kinetic_energy": "O 98%", "motion": "stretches Zr–O"}, {"frequency_cm-1": 459, "symmetry": "Au (∥ b)", "relative_intensity": 81, "raman_active": false, "kinetic_energy": "O 99%", "motion": "stretches Zr–O"}, {"frequency_cm-1": 460, "symmetry": "Ag", "relative_intensity": null, "raman_active": true, "kinetic_energy": "O 96%", "motion": "stretches Zr–O"}, {"frequency_cm-1": 464, "symmetry": "Bu (⊥ b)", "relative_intensity": 4, "raman_active": false, "kinetic_energy": "O 97%", "motion": "stretches Zr–O"}, {"frequency_cm-1": 464, "symmetry": "Bg", "relative_intensity": null, "raman_active": true, "kinetic_energy": "O 94%", "motion": "stretches Zr–O"}, {"frequency_cm-1": 486, "symmetry": "Bu (⊥ b)", "relative_intensity": 20, "raman_active": false, "kinetic_energy": "O 86%", "motion": "stretches Zr–O"}, {"frequency_cm-1": 542, "symmetry": "Au (∥ b)", "relative_intensity": 6, "raman_active": false, "kinetic_energy": "O 98%", "motion": "stretches Zr–O"}, {"frequency_cm-1": 564, "symmetry": "Bu (⊥ b)", "relative_intensity": 55, "raman_active": false, "kinetic_energy": "O 86%", "motion": "stretches Zr–O"}, {"frequency_cm-1": 573, "symmetry": "Bg", "relative_intensity": null, "raman_active": true, "kinetic_energy": "O 99%", "motion": "stretches Zr–O"}, {"frequency_cm-1": 578, "symmetry": "Ag", "relative_intensity": null, "raman_active": true, "kinetic_energy": "O 89%", "motion": "stretches Zr–O"}, {"frequency_cm-1": 588, "symmetry": "Bu (⊥ b)", "relative_intensity": 47, "raman_active": false, "kinetic_energy": "O 89%", "motion": "stretches Zr–O"}, {"frequency_cm-1": 661, "symmetry": "Bu (⊥ b)", "relative_intensity": 28, "raman_active": false, "kinetic_energy": "O 96%", "motion": "stretches Zr–O"}, {"frequency_cm-1": 680, "symmetry": "Ag", "relative_intensity": null, "raman_active": true, "kinetic_energy": "O 87%", "motion": "stretches Zr–O"}, {"frequency_cm-1": 689, "symmetry": "Ag", "relative_intensity": null, "raman_active": true, "kinetic_energy": "O 95%", "motion": "stretches Zr–O"}, {"frequency_cm-1": 698, "symmetry": "Bu (⊥ b)", "relative_intensity": 34, "raman_active": false, "kinetic_energy": "O 94%", "motion": "stretches Zr–O"}, {"frequency_cm-1": 771, "symmetry": "Ag", "relative_intensity": null, "raman_active": true, "kinetic_energy": "O 91%", "motion": "stretches Zr–O"}, {"frequency_cm-1": 779, "symmetry": "Bu (⊥ b)", "relative_intensity": 11, "raman_active": false, "kinetic_energy": "O 95%", "motion": "stretches Zr–O"}]}, "structure": {"cell": {"a": 18.38, "b": 4.127, "c": 9.874, "beta": 102.17}, "sites": [["Ba", "2a", 0, 0, 0], ["Ba", "4i", 0.1494, 0, 0.5028], ["Zr", "4i", 0.2924, 0, 0.1292], ["Zr", "4i", 0.3421, 0, 0.8159], ["Zr", "4i", 0.4624, 0, 0.2915], ["O", "2d", 0, 0.5, 0.5], ["O", "4i", 0.0379, 0, 0.7231], ["O", "4i", 0.1765, 0, 0.1629], ["O", "4i", 0.2377, 0, 0.8991], ["O", "4i", 0.2983, 0, 0.6196], ["O", "4i", 0.35, 0, 0.3198], ["O", "4i", 0.3873, 0, 0.0617], ["O", "4i", 0.4497, 0, 0.8111]], "relaxed_in": "r²SCAN", "starting_structure": "a guess, made by putting other elements into another crystal's structure, and relaxing or resizing it with learned potentials"}, "ground_state": {"method": "r²SCAN", "program": "dft", "energy_above_hull_meV_per_atom": 88, "magnetic_order": "none"}, "notes_on_the_results": {"notes": ["The second strongest line, at 459 cm⁻¹, is 81% as strong as the strongest, so a small error could make them change places.", "The Born charges, as means over directions and each element's atoms, are 2.81 for Ba, 5.14 for Zr and −2.62 for O. A line's dipole needn't follow from the mean Born charges, since their principal values run from 4.47 to 6.68 for Zr and from −5.43 to −1.26 for O.", "The polar mode at 16 cm⁻¹ is so soft that a small error in the forces would move it far.", "The lowest vibration at Γ, at 16 cm⁻¹, is too near zero to tell whether the crystal would distort."]}, "run_times": {"this_property": ["r²SCAN DFPT Γ-point phonons, permittivity and Born charges with their ground state (24 atoms, 24 k-points, further k-points of its own for the field's response): 31 s on 16 vCPUs (AMD EPYC)."]}}